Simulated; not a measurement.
{"property": "segregation of a dopant, solute or vacancy to a planar fault", "host": "Al", "host_structure": "fcc", "fault": "top of the slip by 1/6[1 1 -2] on (1 1 1)", "guest": "Cr on a site of Al", "series": ["Guests on sites of Al at the top of the slip by 1/6[1 1 -2] on (1 1 1) in fcc Al"], "definition": "A segregation energy is that of the cell with the guest at a site, less that with it at the reference, 10.4 Å from the fault's middle. A negative one means that the fault binds the guest. The crystal has slipped by 0.62 of the vector, where its energy is highest, so a negative one lowers the barrier to slip.", "method": "r²SCAN, with plane waves and PAW, in a fixed periodic cell of 120 sites, in which the faults lie 23 Å apart and the guest 9.8 Å from its images. The learned potential PET-MAD, which knows no charge, relaxed 15 starts, with the guest or its neighbours pushed off each site. r²SCAN relaxed every atom, from each ideal site, keeping each start's symmetry, with each atomic plane's centre held sideways. The plane waves faded out smoothly about a cutoff of 480 eV, with Gaussian smearing of 0.2 eV, and energies are taken to zero width. It was relaxed on 4×4×2 k-points, and its energy is on 10×10×3. The DFT code's search for lower electronic states ran on each final structure, on the coarser mesh, and included magnetic ones. PBEsol and RPBE repeated the main sites as single points on r²SCAN's structures, at 390 and 390 eV. The structures were scaled by 1.005 for PBEsol and 1.018 for RPBE, which brings the pure host to that functional's own volume. There is no spin–orbit coupling, and no vibration or temperature. Neighbours are listed out to 3.45 Å, or to 1.22 times the nearest one's distance if that is more.", "known_errors": "These segregation energies haven't been checked against measurements. Wider or longer cells, or denser k-meshes, moved the energies of ten substitutional solutes in nonmagnetic elemental metals by 0.005 eV (5%) on average, and at most by 0.02. Larger cells weren't tried in compounds. A search with three times the starts and no symmetry changed one of 13 cases drawn at random, none of them an interstitial, by over 0.01 eV. That was Ni in TiN, by 0.06, which can leave its site in several directions. A metal's expansion is an estimate, corrected by the finer mesh's stress and a guessed stiffness, and can differ by 0.05 Å from its relaxed structure's.", "doubts": ["Some of these results are doubtful; see the notes after them."], "segregation_energy_on_the_site_nearest_the_fault's_middle_eV": {"r2SCAN": 0.074, "PBEsol": 0.162, "RPBE": 0.134}, "agreement": "The methods agree on the sign. They span 0.088, or 71% of their mean size.", "lowest_site_near_the_fault": {"height_ang": -5.82, "segregation_energy_eV": {"r2SCAN": -0.005, "PBEsol": -0.004, "RPBE": -0.002}}, "sites": [{"height_ang": -1.19, "segregation_energy_eV": {"r2SCAN": 0.074, "PBEsol": 0.162, "RPBE": 0.134}, "r2SCAN": {"without_the_guest": {"neighbours_ang": "2 Al at 2.783, 6 Al at 2.825, 3 Al at 2.832, 1 Al at 3.283"}, "neighbours_ang": "2 Al at 2.738, 7 Al at 2.787, 2 Al at 2.796, 1 Al at 3.251", "move_off_the_site_ang": 0.0, "moment_muB": 3.06, "segregation_on_the_coarser_mesh_eV": 0.086}}, {"height_ang": -3.51, "segregation_energy_eV": {"r2SCAN": 0.016, "PBEsol": 0.061, "RPBE": 0.052}, "r2SCAN": {"without_the_guest": {"neighbours_ang": "9 Al at 2.824, 3 Al at 2.832"}, "neighbours_ang": "1 Al at 2.776, 6 Al at 2.784, 3 Al at 2.790, 2 Al at 2.795", "move_off_the_site_ang": 0.02, "moment_muB": 2.98, "segregation_on_the_coarser_mesh_eV": 0.019}}, {"height_ang": -5.82, "segregation_energy_eV": {"r2SCAN": -0.005, "PBEsol": -0.004, "RPBE": -0.002}, "r2SCAN": {"without_the_guest": {"neighbours_ang": "12 Al at 2.825"}, "neighbours_ang": "3 Al at 2.772, 9 Al at 2.785", "move_off_the_site_ang": 0.01, "moment_muB": 2.94, "segregation_on_the_coarser_mesh_eV": -0.017}}, {"height_ang": -8.12, "segregation_energy_eV": {"r2SCAN": -0.007}, "r2SCAN": {"without_the_guest": {"neighbours_ang": "12 Al at 2.826"}, "neighbours_ang": "7 Al at 2.780, 5 Al at 2.784", "move_off_the_site_ang": 0.0, "moment_muB": 2.94, "segregation_on_the_coarser_mesh_eV": -0.008}}, {"height_ang": -10.43, "role": "the reference", "stands_at_eV": 0.0, "r2SCAN": {"without_the_guest": {"neighbours_ang": "12 Al at 2.826"}, "neighbours_ang": "6 Al at 2.780, 6 Al at 2.785", "move_off_the_site_ang": 0.0, "moment_muB": 2.94}}], "change_in_the_fault's_energy_for_each_percent_of_those_sites_mJ_per_m2": {"about": "It's an estimate for dilute guests spread at random, with no segregation. One part sums the energies on the 6 atomic planes of Al nearest the fault, and is uncertain by about 1.0, from the reference alone. The other is from the fault's own stress, as each per cent changes the lattice by −0.068%, taken as alike along all axes.", "r2SCAN": 4.0, "its_parts": {"from_the_sites": 3.9, "from_the_lattice": 0.0}}, "relaxation_volume_at_the_reference_from_the_cell's_pressure_r2SCAN_ang3": -3.3, "clean_fault_r2SCAN": {"energy_mJ_per_m2": 218, "expansion_along_the_normal_ang": 0.09, "volume_for_each_site_ang3": 16.02}, "perfect_crystal_r2SCAN": {"space_group": "Fm-3m (225)", "unstrained_cell_to_which_the_indices_refer": {"a_ang": 3.995, "b_ang": 3.995, "c_ang": 3.995, "alpha": 90.0, "beta": 90.0, "gamma": 90.0}, "bulk_modulus_at_fixed_shape_and_sites_GPa": 92}, "structures_r2SCAN": {"about": "The atoms are those nearest the guest, in Å from it, with z along the fault's normal.", "cell_ang": [[8.475, -4.893, 0.0], [0.0, 9.786, 0.0], [-0.537, 1.321, 23.177]], "at_a_height_of_-1.19_ang": ["Cr 0.000 0.000 0.000", "Al -0.531 1.319 2.340", "Al 0.877 -1.120 2.340", "Al -1.380 -2.420 -0.001", "Al -2.785 0.015 -0.001", "Al -1.392 -0.803 -2.279", "Al 0.003 1.609 -2.277", "Al 1.396 2.413 0.010", "Al 1.395 -0.801 -2.276", "Al 2.788 0.003 0.010", "Al 1.395 -2.423 -0.013", "Al -1.401 2.420 -0.013", "Al -1.930 -1.115 2.366", "Al 2.295 1.324 2.385", "Al 2.850 1.646 -2.310", "Al 0.003 -3.290 -2.323", "Al -2.847 1.648 -2.323", "Al -0.545 -3.586 2.388", "Al -3.379 1.322 2.387", "Al 3.707 -1.121 2.383", "Al 0.883 3.772 2.383", "Al -0.534 -0.308 4.680", "Al 2.282 -3.567 2.365", "Al -1.948 3.761 2.365", "Al -2.804 -3.250 -2.307", "Al 4.222 -0.798 -2.306", "Al -1.411 4.060 -2.309", "Al 2.811 -3.252 -2.309", "Al -1.409 0.818 -4.600", "Al 0.003 -1.628 -4.600"], "at_the_reference": ["Cr 0.000 0.000 0.000", "Al 0.002 -1.606 2.267", "Al -1.390 0.805 2.267", "Al -1.390 -0.802 -2.270", "Al 1.394 0.804 2.267", "Al 1.393 -0.802 -2.269", "Al 0.002 1.608 -2.269", "Al -1.391 -2.410 0.001", "Al -2.783 0.002 0.000", "Al 1.395 -2.409 0.000", "Al -1.390 2.413 0.000", "Al 1.395 2.412 -0.001", "Al 2.787 0.002 0.000", "Al -2.847 -1.644 2.307", "Al 0.002 -3.288 -2.310", "Al 2.851 -1.644 2.308", "Al -2.847 1.647 -2.310", "Al 0.002 3.291 2.307", "Al 2.851 1.646 -2.309", "Al -2.803 -3.251 -2.300", "Al 1.416 -4.053 2.300", "Al -4.217 0.804 2.300", "Al 0.002 -1.630 -4.590", "Al -2.803 3.253 2.299", "Al -1.411 0.818 -4.590", "Al 1.415 0.817 -4.590", "Al -1.412 4.056 -2.302", "Al -1.412 -0.815 4.591", "Al 2.807 -3.250 -2.301", "Al 0.002 1.633 4.592"]}, "notes_on_the_results": {"doubts": ["In PBEsol the largest moments at the main sites are 2.07, 2.3, 2.18 and 2.06 μB, unlike r²SCAN's, so its energies are of another magnetic state."]}, "run_times": ["r²SCAN relaxation of the perfect crystal, in the DFT code (1 atoms): 9 s on 8 vCPUs (AMD EPYC).", "r²SCAN single points of the perfect crystal, in the DFT code (10 atoms): 59 s on 8 vCPUs (AMD EPYC).", "r²SCAN relaxations and single points along a slip, in the DFT code, 2 runs (10 atoms): 62 to 598 s each on 16 vCPUs (AMD EPYC).", "a search of a guest's sites and forms on the learned potential PET-MAD (120 atoms): 35 s on 16 vCPUs (Intel Xeon).", "r²SCAN runs of the wide cell without a guest, in the DFT code, 2 runs (120 atoms): 200 to 205 s each on 16 vCPUs (AMD EPYC, Intel Xeon 6975P-C).", "r²SCAN relaxation and single point of a guest at one site, in the DFT code, 5 runs (120 atoms): 62 to 64 s each on one H100.", "PBEsol search for the perfect crystal's volume, in the DFT code (1 atoms): 4 s on 8 vCPUs (AMD EPYC).", "PBEsol single points on r²SCAN's structures, in the DFT code, 4 runs (120 atoms): 31 to 34 s each on one H100.", "RPBE search for the perfect crystal's volume, in the DFT code (1 atoms): 5 s on 8 vCPUs (AMD EPYC).", "RPBE single points on r²SCAN's structures, in the DFT code, 4 runs (120 atoms): 32 s each on one H100."]}